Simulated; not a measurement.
{"formula": "NiV2S5", "space_group": "Cmcm", "property": "magnetic ordering temperature, exchange couplings and magnons", "method": {"name": "r²SCAN linear response, with a classical Monte Carlo", "program": "The DFT code and UppASD 6.0.2"}, "notes": ["The spins are turned slightly, with all the electrons free to relax, and the energy is mapped on E = −Σ J e·e over pairs of unit vectors, so a positive J favours parallel spins.", "The response is on a k-mesh of 300 points, with 172 empty bands and a smearing of 0.1 eV.", "The model leaves out anisotropy, which can hold a collinear order against a small gain.", "The Curie–Weiss temperature is much rougher than an ordering temperature, and can have the wrong sign where couplings compete.", "A coupling's neighbours are the number of such pairs that an atom of its first site has, on average."], "caution": "Some of these results are doubtful; see the notes after them.", "structure": {"cell": {"a": 3.205, "b": 12.028, "c": 14.551}, "sites": [["Ni", "4c", 0, 0.191, 0.25], ["V", "8f", 0, 0.2811, 0.607], ["S", "4c", 0, 0.8137, 0.25], ["S", "8f", 0, 0.0824, 0.1327], ["S", "8f", 0, 0.3467, 0.0498]], "relaxed_in": "r²SCAN+rVV10", "starting_structure": "a guess, made by putting other elements into another crystal's structure, and relaxing or resizing it with learned potentials"}, "values": {"neel_temperature_K": null, "mean_field_temperature_K": null, "curie_weiss_temperature_K": 9.3, "model_keeps_the_order": false, "magnon_bandwidth_meV": null, "mean_spins_within_spheres_μB": {"V": 0.22}, "chief_couplings": [{"pair": "V–V", "distance_Å": 3.21, "neighbours": 2, "spins": "parallel", "J_meV": 1.12}, {"pair": "V–V", "distance_Å": 3.58, "neighbours": 2, "spins": "opposed", "J_meV": 0.11}, {"pair": "V–V", "distance_Å": 4.16, "neighbours": 1, "spins": "opposed", "J_meV": -0.59}, {"pair": "V–V", "distance_Å": 5.25, "neighbours": 2, "spins": "opposed", "J_meV": -0.26}, {"pair": "V–V", "distance_Å": 5.78, "neighbours": 2, "spins": "opposed", "J_meV": 0.12}, {"pair": "V–V", "distance_Å": 6.41, "neighbours": 2, "spins": "parallel", "J_meV": 0.35}, {"pair": "V–V", "distance_Å": 7.7, "neighbours": 4, "spins": "parallel", "J_meV": -0.03}, {"pair": "V–V", "distance_Å": 9.62, "neighbours": 2, "spins": "parallel", "J_meV": 0.13}]}, "ground_state": {"method": "r²SCAN+rVV10", "program": "dft", "energy_above_hull_meV_per_atom": 103, "magnetic_order": "antiferromagnetic"}, "notes_on_the_results": {"notes": ["No d or f shell in it has a moment of over 0.25 μB, so the model takes the atoms with the largest moments for its spins. Such moments needn't act as rigid spins, so its temperatures may be far off.", "In this calculation it has a gap of only 0.06 eV. That is judged on a k-mesh, between whose points so narrow a gap may close.", "All of one atom's couplings add up to: V +3.57 meV. In such a sum each counts as positive where it favours this order. The model fades them out between 7 and 14 Å, and each sum is of the faded ones, though the chief couplings are given whole. In the model, parallel spins lie 0.58 meV per spin above this order, with the structure held.", "Cooled in UppASD, the model ends in another collinear order, 0.67 meV per spin below this order. That gain is 27.3% of the cooled state's energy. In that state the V–V pairs at 3.58 Å that are opposed in this order have a mean cosine of +1.00, and the V–V pairs at 5.78 Å that are opposed in this order have a mean cosine of +1.00.", "In a classical Monte Carlo (UppASD) the cooled state orders at 12 K, against 19 K in mean field. Since that state isn't the collinear order that was calculated, neither of its temperatures is given as a value. Couplings from small turns may not hold so far from the calculated order, so they suggest only that turning some spins would lower it. In one direction its order has next to no stiffness, since its layers or chains are hardly coupled or since couplings cancel, and a lone layer or chain of such spins never quite orders. So the Monte Carlo's figure is only an estimate: the temperature at which the order spreads across the finite sample that was simulated, or across one of its layers. Whether and where the real crystal orders would depend on its anisotropy and on quantum fluctuations, which are left out.", "In our tests this response put near neighbours' couplings up to about 4 meV too far in favour of the order that it started from. With couplings as weak as these, that can decide whether the order is stable, and raise its temperature and its magnons' energies and speeds.", "The remaining notes are on the crystal's structure and ground state.", "DFT often gives a metal weak moments that the real one lacks, so this one's may not be real.", "The ground state's bands, in r²SCAN+rVV10, touch or overlap only slightly, and that functional can close a real gap."]}, "run_times": {"this_property": ["r²SCAN single point (16 atoms, 54 k-points, spin-polarised, light settings): 37 s on 4 vCPUs (Intel Xeon).", "r²SCAN single point with exchange couplings (16 atoms, 300 k-points, spin-polarised): 31 min on 16 vCPUs (AMD EPYC).", "UppASD, classical Heisenberg Monte Carlo temperature scan with the model's ground state (4 spins and 332 couplings per cell, supercells of some thousands of spins): 45 s on 16 vCPUs (AMD EPYC).", "Together these used 8.6 vCPU-hours."]}}